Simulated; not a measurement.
{"material": "Pnma IrSi(011) on Fm-3m SrO(100)", "family": "metals on semiconductors and insulators", "design": {"substrate": "SrO", "film": "IrSi", "fit": 1}, "method": "One abrupt interface between two stoichiometric slabs in vacuum, at 0 K, with the film strained to the substrate. Indices are on the axes of each space group's standard setting. Each crystal was relaxed beforehand in r²SCAN+rVV10 in VASP. The learned potential PET-MAD ranked its faces and endings, and with D3 chose the arrangement, and but for magnetic metals and some other magnets set the film's thinning and inner displacements and each slab's far face, which DFT holds as they are. r²SCAN+rVV10 in our DFT code (PAW, 480 eV, dipole correction) relaxed up to 6 Å on each side of the interface, and the same atoms of each slab alone, for up to three pairs of endings. The values are those of the pair with the highest work of separation less the cost of its two cuts, which is the potential's less what the bare slabs gain in DFT. Band edges are those of the unstrained bulk crystals in HSE06, plus any spin–orbit shift from r²SCAN in VASP, lined up by the atoms' potentials in each slab's middle, and followed to the interface along any field there.", "check_against_measurements": {"summary": "The barriers were compared with published measurements on 249 pairs, whatever face was measured and with a pair's two barriers related by its measured gap, and were 0.45 eV off for electrons and 0.53 for holes (root mean square), with the largest misses on wide gaps. Their differences between two substrates under one metal beat predicting none, though for electrons only narrowly without the gaps of over 5 eV, but those between two metals on one substrate didn't: they were 0.44 eV off against 0.38, though 70% of those measured at 0.2 eV or more had the right sign. The works were compared with those of 62 pairs, mostly from liquid drops on ceramics or glass and then raised by 28% (the median by which the solid metals' calculated surface energies exceed their liquids' measured surface tensions), and were 0.76 J/m² too high on average, most of all on nitrides, SiC and diamond, and their differences were worse than predicting none (1.04 against 0.54 J/m²). The dipole is unchecked. Where two metals' barriers were calculated to differ by 0.65 eV or more, the measured difference was typically a third of that, so a ranking of metals is the calculation's, and may not hold in real contacts. The 25 electron barriers that were calculated at 0.6 eV or less, with 1.5 eV or more for holes, were 0.5 eV too low on average. About a fifth of the library was added after this comparison: most of its magnets, ordered alloys and semimetals, every crystal of over 24 atoms, and those with Pr, Nd or a noble gas. Eleven electron barriers with those metals, seven of them Cr's, were then 0.77 eV off, or 0.43 without Cr on BN, which was 2.2 eV too low. Three more were stopped unfinished.", "properties": {"electron barrier": {"bar": "missed, with an error in a change of substrate of 0.63 eV, against a bar of 0.40 and 1.31 for predicting no change", "least_change_taken_as_resolved": "0.65 eV"}, "hole barrier": {"bar": "missed, with an error in a change of substrate of 0.80 eV, against a bar of 0.40 and 1.71 for predicting no change", "least_change_taken_as_resolved": "0.8 eV"}}, "failed": {"a barrier's change between two metals on one substrate": "an error of 0.44 eV, against a bar of 0.40 and 0.38 for predicting no change", "work of separation": "an error in a change of 1.04 J/m², against a bar of 0.45 and 0.54 for predicting no change"}}, "known_limit": "Against measurements of liquid metals on crystals with a gap, this method's works of separation did worse than predicting no change. They are those of ideal, clean faces, and can be many times the measured ones, above all on diamond, SiC and nitrides. Our DFT code often warns that a k-mesh, which is shifted off Γ, lacks the crystal's symmetry. For 107 bulk crystals with that warning, the HSE06 gaps were within 0.1 eV of VASP's. Its effect on the slabs is untested.", "warnings": ["Nothing tests how far the two crystals would react in time, or whether this interface could be grown. Other faces, endings or oxygen contents can give very different values."], "substrate": {"formula": "SrO", "space_group": "Fm-3m", "lattice_lengths_A": [5.149, 5.149, 5.149], "face": "(100)", "cells_in_the_ending": 1, "outer_planes_before_relaxing": "SrO, SrO at 2.6 Å", "on_the_relaxed_bare_face": "each element's outermost atom lies at a depth of 0.0 Å for Sr and 0.1 Å for O", "hse06_gap_eV": 4.77, "r2scan_rvv10_gap_without_spin_orbit_coupling_eV": 3.75, "spin_orbit_coupling_included": true, "bare_ionisation_energy_eV": 4.81, "bare_electron_affinity_eV": 0.04}, "film": {"formula": "IrSi", "space_group": "Pnma", "lattice_lengths_A": [5.529, 3.248, 6.244], "face": "(011)", "cells_in_the_ending": 1, "outer_planes_before_relaxing": "Si₂, Ir₄ at 0.9 Å, Si₂ at 1.8 Å, Si₂ at 2.9 Å", "on_the_relaxed_bare_face": "each element's outermost atom lies at a depth of 0.0 Å for Si and 0.5 Å for Ir", "note": "The lattice lengths are the unstrained crystal's, and the bare levels the strained film's.", "bare_work_function_eV": 4.9}, "fit": "2 cells of IrSi(011) on 6 of SrO(100), with [01-1] along [011], in 79.5 Å² and 148 atoms; the film is strained by +3.5% and −1.2% in the plane and −0.3% along its normal", "values": {"electron_barrier_eV": 1.38, "hole_barrier_eV": 3.39, "work_of_separation_J_per_m2": 1.81, "shortest_distance_across_A": 1.72, "interface_dipole_eV": 3.48}, "standard_errors": {}, "definitions": {"electron_barrier_eV": "The substrate's conduction edge less the Fermi level.", "hole_barrier_eV": "The Fermi level less the substrate's valence edge.", "work_of_separation_J_per_m2": "The energy to part the interface into two relaxed slabs, with the film still strained.", "shortest_distance_across_A": "The shortest distance between an atom of the substrate and one of the film.", "interface_dipole_eV": "How far joining raises the film's levels against the substrate's, from where a common vacuum level puts them."}, "search": ["the learned potential PET-MAD, with D3's dispersion, relaxed 32 placings, and has a work of separation of 1.83 J/m² for this one", "SrO ends, before relaxing and in one cell of its face, in SrO, SrO at 2.6 Å", "IrSi ends, before relaxing and in one cell of its face, in Si₂, Ir₄ at 0.9 Å, Si₂ at 1.8 Å, Si₂ at 2.9 Å"], "other_endings": [], "bonding": "shortest distance across 1.72 Å (Si–O, the film's atom first); contacts within 1.17 times their covalent radii and 0.7 Å of both atoms' shortest: Si–O 3.8 per nm² at 1.72–1.76 Å, Ir–Sr 12.6 per nm² at 3.02–3.81 Å, Si–Sr 2.5 per nm² at 3.20–3.26 Å", "structure": {"cell_A": [[7.282, 0.0, 0.0], [0.0, 10.922, 0.0], [0.0, 0.0, 40.96]], "symbols": "Sr O Sr O Sr O Sr O Sr O Sr O Sr O Sr O Sr O Sr O Sr O Sr O Sr O Sr O Sr O Sr O Sr O Sr O Sr O Sr O Sr O Sr O Sr O Sr O Sr O Sr O Sr O Sr O Sr O Sr O Sr O Sr O Sr O Sr O Sr O Sr O Sr O Sr O Sr O Sr O Sr O Sr O Si Si Ir Ir Ir Ir Si Si Si Si Ir Ir Ir Ir Si Si Si Si Ir Ir Ir Ir Si Si Si Si Ir Ir Ir Ir Si Si Si Si Ir Ir Ir Ir Si Si Si Si Ir Ir Ir Ir Si Si Si Si Ir Ir Ir Ir Si Si Si Si Ir Ir Ir Ir Si Si", "substrate_atoms": 84, "positions_from_the_learned_potential_A": [[7.28, 0.0, 6.61], [1.82, 1.82, 6.68], [1.82, 1.82, 9.16], [7.28, 0.0, 9.16], [0.0, 0.0, 11.74], [1.82, 1.82, 11.74], [1.82, 1.82, 14.31], [0.0, 0.0, 14.31], [0.0, 0.0, 16.89], [1.82, 1.82, 16.89], [1.82, 1.82, 19.39], [0.06, 10.89, 19.62], [7.28, 0.15, 22.36], [1.82, 2.12, 22.59], [7.28, 3.64, 6.61], [1.82, 5.46, 6.68], [1.82, 5.46, 9.16], [7.28, 3.64, 9.16], [-0.0, 3.64, 11.74], [1.82, 5.46, 11.74], [1.82, 5.46, 14.31], [-0.0, 3.64, 14.31], [-0.0, 3.64, 16.89], [1.82, 5.46, 16.89], [1.82, 5.47, 19.39], [0.03, 3.59, 19.42], [7.2, 3.72, 21.99], [1.84, 5.43, 21.74], [7.28, 7.28, 6.61], [1.82, 9.1, 6.68], [1.82, 9.1, 9.16], [7.28, 7.28, 9.16], [-0.0, 7.28, 11.74], [1.82, 9.1, 11.74], [1.82, 9.1, 14.31], [-0.0, 7.28, 14.31], [-0.0, 7.28, 16.89], [1.82, 9.1, 16.89], [1.83, 9.08, 19.56], [7.25, 7.35, 19.49], [7.26, 6.99, 22.1], [1.76, 8.81, 22.45], [3.64, 0.0, 6.61], [5.46, 1.82, 6.68], [5.46, 1.82, 9.16], [3.64, 0.0, 9.16], [3.64, -0.0, 11.74], [5.46, 1.82, 11.74], [5.46, 1.82, 14.31], [3.64, -0.0, 14.31], [3.64, -0.0, 16.89], [5.46, 1.82, 16.89], [5.48, 1.79, 19.45], [3.59, 10.91, 19.65], [3.75, 0.26, 22.35], [5.52, 1.8, 21.83], [3.64, 3.64, 6.61], [5.46, 5.46, 6.68], [5.46, 5.46, 9.16], [3.64, 3.64, 9.16], [3.64, 3.64, 11.74], [5.46, 5.46, 11.74], [5.46, 5.46, 14.31], [3.64, 3.64, 14.31], [3.64, 3.64, 16.89], [5.46, 5.46, 16.89], [5.45, 5.48, 19.36], [3.61, 3.59, 19.41], [3.7, 3.73, 21.95], [5.45, 5.42, 21.72], [3.64, 7.28, 6.61], [5.46, 9.1, 6.68], [5.46, 9.1, 9.16], [3.64, 7.28, 9.16], [3.64, 7.28, 11.74], [5.46, 9.1, 11.74], [5.46, 9.1, 14.31], [3.64, 7.28, 14.31], [3.64, 7.28, 16.89], [5.46, 9.1, 16.89], [5.46, 9.12, 19.54], [3.67, 7.35, 19.49], [3.65, 7.02, 22.17], [5.42, 9.2, 22.47], [4.37, 6.35, 34.35], [0.74, 5.6, 34.35], [6.47, 7.37, 33.76], [2.82, 10.05, 33.75], [2.28, 7.28, 33.55], [5.92, 4.67, 33.56], [4.39, 8.39, 32.9], [0.74, 9.02, 32.9], [5.94, 6.3, 31.74], [2.29, 5.65, 31.73], [0.7, 7.33, 30.96], [4.34, 10.08, 30.97], [3.9, 7.36, 30.76], [0.26, 4.59, 30.75], [5.96, 8.34, 29.96], [2.32, 9.07, 29.96], [0.21, 6.32, 28.86], [3.85, 5.63, 28.86], [2.27, 7.33, 28.06], [5.9, 10.06, 28.11], [5.46, 7.33, 27.87], [1.82, 4.62, 27.86], [0.24, 8.38, 27.13], [3.88, 8.99, 27.15], [1.75, 6.36, 25.81], [5.39, 5.7, 25.92], [3.83, 7.41, 25.26], [0.17, 10.02, 25.33], [6.95, 7.34, 25.1], [3.27, 4.6, 25.08], [1.72, 8.6, 24.15], [5.39, 9.02, 24.19], [4.37, 0.89, 34.35], [0.74, 0.14, 34.35], [6.47, 1.9, 33.76], [2.82, 4.58, 33.75], [2.28, 1.82, 33.55], [5.92, 10.13, 33.56], [4.39, 2.93, 32.9], [0.74, 3.56, 32.9], [5.94, 0.84, 31.74], [2.29, 0.19, 31.73], [0.7, 1.86, 30.96], [4.34, 4.62, 30.97], [3.9, 1.9, 30.76], [0.26, 10.05, 30.75], [5.96, 2.88, 29.96], [2.32, 3.61, 29.96], [0.19, 0.86, 28.87], [3.84, 0.16, 28.87], [2.26, 1.87, 28.13], [5.91, 4.62, 28.08], [5.46, 1.87, 27.88], [1.81, 10.07, 27.89], [0.24, 2.96, 27.14], [3.87, 3.58, 27.15], [1.72, 0.83, 26.0], [5.38, 0.13, 25.93], [3.81, 1.9, 25.38], [0.2, 4.53, 25.23], [6.95, 1.83, 25.18], [3.29, 10.1, 25.19], [1.78, 2.66, 24.25], [5.37, 3.58, 24.68]], "relaxed_positions_A": [[7.28, 0.0, 6.61], [1.82, 1.82, 6.68], [1.82, 1.82, 9.16], [7.28, 0.0, 9.16], [0.0, 0.0, 11.74], [1.82, 1.82, 11.74], [1.82, 1.82, 14.31], [0.0, 0.0, 14.31], [0.0, 0.0, 16.89], [1.82, 1.82, 16.89], [1.81, 1.83, 19.42], [0.06, 10.9, 19.58], [7.28, 0.15, 22.38], [1.83, 2.14, 22.59], [7.28, 3.64, 6.61], [1.82, 5.46, 6.68], [1.82, 5.46, 9.16], [7.28, 3.64, 9.16], [0.0, 3.64, 11.74], [1.82, 5.46, 11.74], [1.82, 5.46, 14.31], [0.0, 3.64, 14.31], [0.0, 3.64, 16.89], [1.82, 5.46, 16.89], [1.82, 5.47, 19.39], [0.03, 3.6, 19.4], [7.2, 3.74, 22.01], [1.82, 5.44, 21.72], [7.28, 7.28, 6.61], [1.82, 9.1, 6.68], [1.82, 9.1, 9.16], [7.28, 7.28, 9.16], [0.0, 7.28, 11.74], [1.82, 9.1, 11.74], [1.82, 9.1, 14.31], [0.0, 7.28, 14.31], [0.0, 7.28, 16.89], [1.82, 9.1, 16.89], [1.82, 9.08, 19.56], [7.25, 7.35, 19.47], [7.25, 7.0, 22.1], [1.74, 8.79, 22.47], [3.64, 0.0, 6.61], [5.46, 1.82, 6.68], [5.46, 1.82, 9.16], [3.64, 0.0, 9.16], [3.64, 0.0, 11.74], [5.46, 1.82, 11.74], [5.46, 1.82, 14.31], [3.64, 0.0, 14.31], [3.64, 0.0, 16.89], [5.46, 1.82, 16.89], [5.47, 1.81, 19.46], [3.59, 10.92, 19.61], [3.75, 0.28, 22.38], [5.53, 1.8, 21.82], [3.64, 3.64, 6.61], [5.46, 5.46, 6.68], [5.46, 5.46, 9.16], [3.64, 3.64, 9.16], [3.64, 3.64, 11.74], [5.46, 5.46, 11.74], [5.46, 5.46, 14.31], [3.64, 3.64, 14.31], [3.64, 3.64, 16.89], [5.46, 5.46, 16.89], [5.45, 5.48, 19.37], [3.61, 3.59, 19.4], [3.68, 3.76, 21.96], [5.43, 5.43, 21.7], [3.64, 7.28, 6.61], [5.46, 9.1, 6.68], [5.46, 9.1, 9.16], [3.64, 7.28, 9.16], [3.64, 7.28, 11.74], [5.46, 9.1, 11.74], [5.46, 9.1, 14.31], [3.64, 7.28, 14.31], [3.64, 7.28, 16.89], [5.46, 9.1, 16.89], [5.45, 9.12, 19.55], [3.66, 7.36, 19.46], [3.64, 7.03, 22.19], [5.41, 9.19, 22.49], [4.56, 6.33, 34.24], [0.92, 5.58, 34.24], [6.65, 7.34, 33.65], [3.01, 10.02, 33.64], [2.47, 7.26, 33.43], [6.11, 4.65, 33.44], [4.57, 8.37, 32.79], [0.93, 9.0, 32.78], [6.12, 6.28, 31.62], [2.48, 5.63, 31.61], [0.89, 7.3, 30.85], [4.53, 10.06, 30.85], [4.09, 7.34, 30.64], [0.44, 4.57, 30.63], [6.15, 8.31, 29.84], [2.51, 9.05, 29.84], [0.24, 6.3, 28.77], [3.87, 5.61, 28.78], [2.32, 7.33, 28.0], [5.96, 10.03, 28.05], [5.46, 7.29, 27.83], [1.82, 4.61, 27.83], [0.28, 8.33, 27.09], [3.92, 9.0, 27.11], [1.71, 6.33, 25.71], [5.35, 5.68, 25.86], [3.79, 7.4, 25.3], [0.15, 10.0, 25.37], [6.92, 7.31, 25.08], [3.24, 4.58, 25.07], [1.7, 8.59, 24.18], [5.36, 9.01, 24.21], [4.56, 0.87, 34.24], [0.92, 0.12, 34.24], [6.65, 1.88, 33.65], [3.01, 4.56, 33.64], [2.47, 1.8, 33.43], [6.11, 10.11, 33.44], [4.57, 2.91, 32.79], [0.93, 3.54, 32.78], [6.12, 0.82, 31.62], [2.48, 0.17, 31.61], [0.89, 1.84, 30.85], [4.53, 4.6, 30.85], [4.09, 1.88, 30.64], [0.44, 10.03, 30.63], [6.15, 2.85, 29.84], [2.51, 3.59, 29.84], [0.23, 0.83, 28.79], [3.88, 0.14, 28.79], [2.32, 1.87, 28.08], [5.96, 4.58, 28.04], [5.47, 1.84, 27.85], [1.82, 10.06, 27.85], [0.28, 2.91, 27.1], [3.89, 3.58, 27.12], [1.7, 0.82, 25.95], [5.36, 0.11, 25.87], [3.81, 1.88, 25.4], [0.17, 4.52, 25.26], [6.94, 1.81, 25.15], [3.27, 10.11, 25.18], [1.77, 2.66, 24.26], [5.35, 3.53, 24.69]], "largest_force_eV_per_A": 0.072}, "run_times": ["structure search with the learned potential PET-MAD and D3 (148 atoms): 200 s on 16 vCPUs (Intel Xeon).", "r²SCAN+rVV10 potentials and edges of a bulk crystal in our DFT code (2 atoms): 6 s on 16 vCPUs (Intel Xeon).", "HSE06 band edges of a bulk crystal in our DFT code (2 atoms): 6 s on 16 vCPUs (Intel Xeon).", "r²SCAN+rVV10 relaxation of a slab in our DFT code, 3 runs (64 to 148 atoms): 30 to 591 s each on 16 vCPUs (AMD EPYC, Intel Xeon).", "r²SCAN+rVV10 single point of a slab in our DFT code (148 atoms): 338 s on 60 vCPUs (Intel Xeon).", "r²SCAN+rVV10 single point of a slab in our DFT code, 2 runs (64 to 84 atoms): 91 to 104 s each on 16 vCPUs (Intel Xeon)."]}